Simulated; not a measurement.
{"material": "R-3m PtCoO₂(01-12) on F-43m BeS(110)", "family": "metals on semiconductors and insulators", "design": {"substrate": "BeS", "film": "PtCoO2", "fit": 1}, "method": "One abrupt interface between two stoichiometric slabs in vacuum, at 0 K, with the film strained to the substrate. Indices are on the axes of each space group's standard setting. Each crystal was relaxed beforehand in r²SCAN+rVV10 in VASP. The learned potential PET-MAD ranked its faces and endings, and with D3 chose the arrangement, and but for magnetic metals and some other magnets set the film's thinning and inner displacements and each slab's far face, which DFT holds as they are. r²SCAN+rVV10 in our DFT code (PAW, 480 eV, dipole correction) relaxed up to 6 Å on each side of the interface, and the same atoms of each slab alone, for up to three pairs of endings. The values are those of the pair with the highest work of separation less the cost of its two cuts, which is the potential's less what the bare slabs gain in DFT. Band edges are those of the unstrained bulk crystals in HSE06, plus any spin–orbit shift from r²SCAN in VASP, lined up by the atoms' potentials in each slab's middle, and followed to the interface along any field there.", "check_against_measurements": {"summary": "The barriers were compared with published measurements on 249 pairs, whatever face was measured and with a pair's two barriers related by its measured gap, and were 0.45 eV off for electrons and 0.53 for holes (root mean square), with the largest misses on wide gaps. Their differences between two substrates under one metal beat predicting none, though for electrons only narrowly without the gaps of over 5 eV, but those between two metals on one substrate didn't: they were 0.44 eV off against 0.38, though 70% of those measured at 0.2 eV or more had the right sign. The works were compared with those of 62 pairs, mostly from liquid drops on ceramics or glass and then raised by 28% (the median by which the solid metals' calculated surface energies exceed their liquids' measured surface tensions), and were 0.76 J/m² too high on average, most of all on nitrides, SiC and diamond, and their differences were worse than predicting none (1.04 against 0.54 J/m²). The dipole is unchecked. Where two metals' barriers were calculated to differ by 0.65 eV or more, the measured difference was typically a third of that, so a ranking of metals is the calculation's, and may not hold in real contacts. The 25 electron barriers that were calculated at 0.6 eV or less, with 1.5 eV or more for holes, were 0.5 eV too low on average. About a fifth of the library was added after this comparison: most of its magnets, ordered alloys and semimetals, every crystal of over 24 atoms, and those with Pr, Nd or a noble gas. Eleven electron barriers with those metals, seven of them Cr's, were then 0.77 eV off, or 0.43 without Cr on BN, which was 2.2 eV too low. Three more were stopped unfinished.", "properties": {"electron barrier": {"bar": "missed, with an error in a change of substrate of 0.63 eV, against a bar of 0.40 and 1.31 for predicting no change", "least_change_taken_as_resolved": "0.65 eV"}, "hole barrier": {"bar": "missed, with an error in a change of substrate of 0.80 eV, against a bar of 0.40 and 1.71 for predicting no change", "least_change_taken_as_resolved": "0.8 eV"}}, "failed": {"a barrier's change between two metals on one substrate": "an error of 0.44 eV, against a bar of 0.40 and 0.38 for predicting no change", "work of separation": "an error in a change of 1.04 J/m², against a bar of 0.45 and 0.54 for predicting no change"}}, "warnings": ["Nothing tests how far the two crystals would react in time, or whether this interface could be grown. Other faces, endings or oxygen contents can give very different values."], "caution": "Some of these results are doubtful; see the notes after them.", "substrate": {"formula": "BeS", "space_group": "F-43m", "lattice_lengths_A": [4.865, 4.865, 4.865], "face": "(110)", "cells_in_the_ending": 1, "outer_planes_before_relaxing": "BeS, BeS at 1.7 Å", "on_the_relaxed_bare_face": "each element's outermost atom lies at a depth of 0.0 Å for S and 0.5 Å for Be", "hse06_gap_eV": 4.08, "r2scan_rvv10_gap_without_spin_orbit_coupling_eV": 3.53, "spin_orbit_coupling_included": false, "bare_ionisation_energy_eV": 7.17, "bare_electron_affinity_eV": 3.1}, "film": {"formula": "PtCoO2", "space_group": "R-3m", "lattice_lengths_A": [2.815, 2.815, 17.819], "face": "(01-12)", "cells_in_the_ending": 1, "outer_planes_before_relaxing": "O, PtCo at 0.5 Å, O at 1.1 Å, O at 2.4 Å", "on_the_relaxed_bare_face": "each element's outermost atom lies at a depth of 0.0 Å for O, 0.6 Å for Co and 0.6 Å for Pt", "note": "The lattice lengths are the unstrained crystal's, and the bare levels the strained film's.", "bare_work_function_eV": 5.22}, "fit": "3 cells of PtCoO₂(01-12) on 3 of BeS(110), with [01-1-1] along [1-1-2], in 50.2 Å² and 126 atoms; the film is strained by −0.2% and −3.2% in the plane and +1.8% along its normal", "values": {"electron_barrier_eV": 2.1, "hole_barrier_eV": 1.98, "work_of_separation_J_per_m2": 0.74, "shortest_distance_across_A": 1.59, "interface_dipole_eV": 0.03}, "standard_errors": {}, "definitions": {"electron_barrier_eV": "The substrate's conduction edge less the Fermi level.", "hole_barrier_eV": "The Fermi level less the substrate's valence edge.", "work_of_separation_J_per_m2": "The energy to part the interface into two relaxed slabs, with the film still strained.", "shortest_distance_across_A": "The shortest distance between an atom of the substrate and one of the film.", "interface_dipole_eV": "How far joining raises the film's levels against the substrate's, from where a common vacuum level puts them."}, "search": ["the learned potential PET-MAD, with D3's dispersion, relaxed 32 placings, and has a work of separation of 0.92 J/m² for this one", "BeS ends, before relaxing and in one cell of its face, in BeS, BeS at 1.7 Å", "PtCoO₂ ends, before relaxing and in one cell of its face, in O, PtCo at 0.5 Å, O at 1.1 Å, O at 2.4 Å"], "other_endings": [], "bonding": "shortest distance across 1.59 Å (O–Be, the film's atom first); contacts within 1.17 times their covalent radii and 0.7 Å of both atoms' shortest: O–Be 4.0 per nm² at 1.59–1.64 Å, Co–S 4.0 per nm² at 2.27–2.45 Å, Pt–Be 2.0 per nm² at 2.50 Å, Pt–S 2.0 per nm² at 2.56 Å", "structure": {"cell_A": [[3.44, 4.865, 0.0], [-6.88, 4.865, 0.0], [0.0, 0.0, 43.2]], "symbols": "Be S Be S Be S Be S Be S Be S Be S Be S Be S Be S Be S Be S Be S Be S Be S Be S Be S Be S Be S Be S Be S Be S Be S Be S Be S Be S Be S Be S Be S Be S Be S Be S Be S O Co Pt O O Co Pt O O Co Pt O O Co Pt O O Co Pt O O Co Pt O O Co Pt O O Co Pt O O Co Pt O O Co Pt O O Co Pt O O Co Pt O O Co Pt O O Co Pt O O Co Pt O", "substrate_atoms": 66, "positions_from_the_learned_potential_A": [[-3.44, 4.53, 7.38], [-1.72, 8.45, 6.89], [-1.72, 7.3, 8.64], [-3.44, 6.08, 8.69], [-3.44, 4.86, 10.42], [-1.72, 8.51, 10.39], [-1.72, 7.3, 12.12], [-3.44, 6.08, 12.12], [-3.44, 4.86, 13.84], [-1.72, 8.51, 13.84], [-1.72, 7.3, 15.56], [-3.44, 6.08, 15.56], [-3.44, 4.86, 17.28], [-5.16, 3.65, 17.28], [-1.72, 7.3, 19.0], [-3.44, 6.08, 19.0], [-3.48, 4.83, 20.69], [-1.76, 8.48, 20.69], [-1.8, 7.08, 22.26], [-3.59, 5.99, 22.42], [-3.57, 4.43, 24.0], [-1.88, 8.17, 23.94], [-3.44, 9.39, 7.38], [1.72, 3.59, 6.89], [-5.16, 7.3, 8.64], [0.0, 1.22, 8.69], [-3.44, 9.73, 10.42], [1.72, 3.64, 10.39], [-5.16, 7.3, 12.12], [0.0, 1.22, 12.12], [-6.88, 4.86, 13.84], [1.72, 3.65, 13.84], [-5.16, 7.3, 15.56], [0.0, 1.22, 15.56], [-6.88, 4.86, 17.28], [1.72, 3.65, 17.28], [-5.16, 7.3, 19.0], [0.0, 1.22, 19.0], [3.43, 4.86, 20.72], [1.72, 3.65, 20.73], [1.69, 2.44, 22.44], [-0.01, 1.22, 22.48], [-6.4, 5.04, 24.2], [1.57, 3.55, 24.26], [-0.0, 4.53, 7.38], [-1.72, 3.59, 6.89], [-1.72, 2.43, 8.64], [0.0, 6.08, 8.69], [0.0, 4.86, 10.42], [-1.72, 3.64, 10.39], [-1.72, 2.43, 12.12], [0.0, 6.08, 12.12], [0.0, 4.86, 13.84], [-1.72, 3.65, 13.84], [-1.72, 2.43, 15.56], [0.0, 6.08, 15.56], [0.0, 4.86, 17.28], [-1.72, 3.65, 17.28], [-1.72, 2.43, 19.0], [0.0, 6.08, 19.0], [0.06, 4.9, 20.7], [-1.68, 3.71, 20.69], [-1.62, 2.58, 22.45], [0.13, 6.23, 22.36], [0.23, 5.06, 24.03], [-1.57, 4.12, 23.9], [-3.43, 9.29, 36.31], [-2.88, 7.63, 35.74], [-5.8, 5.92, 35.69], [-4.7, 7.49, 35.2], [-2.61, 8.01, 33.94], [-4.39, 7.92, 33.38], [-4.96, 4.68, 33.34], [-3.87, 6.22, 32.79], [-4.07, 8.37, 31.56], [-3.56, 6.67, 30.99], [-6.42, 5.05, 30.99], [-5.34, 6.58, 30.43], [-3.23, 7.12, 29.2], [-5.02, 7.03, 28.64], [-2.15, 8.67, 28.64], [-4.49, 5.33, 28.07], [-4.68, 7.47, 26.88], [-4.15, 5.8, 26.26], [-3.63, 9.01, 26.34], [-5.95, 5.67, 25.57], [1.16, 6.04, 36.31], [1.71, 4.39, 35.74], [-1.22, 2.68, 35.69], [-0.11, 4.25, 35.2], [1.98, 4.77, 33.94], [0.2, 4.68, 33.38], [-0.37, 1.44, 33.34], [0.72, 2.98, 32.79], [0.52, 5.13, 31.56], [1.03, 3.42, 30.99], [-1.83, 1.8, 30.99], [-0.75, 3.34, 30.41], [1.34, 3.87, 29.2], [-0.43, 3.78, 28.59], [2.44, 5.42, 28.66], [0.09, 2.07, 28.02], [-0.1, 4.19, 26.79], [0.45, 2.52, 26.18], [0.97, 5.77, 26.27], [-1.34, 2.35, 25.73], [-1.13, 7.66, 36.31], [-0.58, 6.01, 35.74], [-3.51, 4.3, 35.69], [-2.4, 5.87, 35.2], [-0.31, 6.39, 33.94], [-2.09, 6.3, 33.38], [-2.66, 3.06, 33.34], [-1.58, 4.6, 32.79], [-1.78, 6.75, 31.56], [-1.26, 5.05, 30.99], [-4.13, 3.42, 30.99], [-3.04, 4.96, 30.41], [-0.94, 5.49, 29.18], [-2.71, 5.42, 28.59], [0.12, 7.05, 28.59], [-2.21, 3.72, 28.01], [-2.35, 5.86, 26.76], [-1.85, 4.06, 26.15], [-1.27, 7.44, 26.2], [-3.61, 4.16, 25.63]], "relaxed_positions_A": [[-3.44, 4.53, 7.38], [-1.72, 8.45, 6.89], [-1.72, 7.3, 8.64], [-3.44, 6.08, 8.69], [-3.44, 4.86, 10.42], [-1.72, 8.51, 10.39], [-1.72, 7.3, 12.12], [-3.44, 6.08, 12.12], [-3.44, 4.86, 13.84], [-1.72, 8.51, 13.84], [-1.72, 7.3, 15.56], [-3.44, 6.08, 15.56], [-3.44, 4.86, 17.28], [-5.16, 3.65, 17.28], [-1.72, 7.3, 19.0], [-3.44, 6.08, 19.0], [-3.49, 4.83, 20.7], [-1.77, 8.48, 20.67], [-1.82, 7.12, 22.27], [-3.6, 5.99, 22.44], [-3.6, 4.44, 24.06], [-1.9, 8.2, 23.93], [-3.44, 9.39, 7.38], [1.72, 3.59, 6.89], [-5.16, 7.3, 8.64], [0.0, 1.22, 8.69], [-3.44, 9.73, 10.42], [1.72, 3.64, 10.39], [-5.16, 7.3, 12.12], [0.0, 1.22, 12.12], [-6.88, 4.86, 13.84], [1.72, 3.65, 13.84], [-5.16, 7.3, 15.56], [0.0, 1.22, 15.56], [-6.88, 4.86, 17.28], [1.72, 3.65, 17.28], [-5.16, 7.3, 19.0], [0.0, 1.22, 19.0], [3.42, 4.86, 20.73], [1.71, 3.64, 20.73], [1.66, 2.43, 22.45], [-0.04, 1.21, 22.49], [-6.45, 5.03, 24.23], [1.54, 3.54, 24.25], [-0.0, 4.53, 7.38], [-1.72, 3.59, 6.89], [-1.72, 2.43, 8.64], [0.0, 6.08, 8.69], [0.0, 4.86, 10.42], [-1.72, 3.64, 10.39], [-1.72, 2.43, 12.12], [0.0, 6.08, 12.12], [0.0, 4.86, 13.84], [-1.72, 3.65, 13.84], [-1.72, 2.43, 15.56], [0.0, 6.08, 15.56], [0.0, 4.86, 17.28], [-1.72, 3.65, 17.28], [-1.72, 2.43, 19.0], [0.0, 6.08, 19.0], [0.05, 4.9, 20.71], [-1.69, 3.71, 20.7], [-1.64, 2.56, 22.46], [0.11, 6.22, 22.37], [0.21, 5.08, 24.06], [-1.59, 4.13, 23.91], [-3.39, 9.29, 36.37], [-2.84, 7.64, 35.79], [-5.76, 5.93, 35.74], [-4.66, 7.49, 35.25], [-2.57, 8.01, 33.99], [-4.35, 7.93, 33.43], [-4.92, 4.69, 33.39], [-3.83, 6.23, 32.84], [-4.03, 8.38, 31.61], [-3.52, 6.67, 31.05], [-6.38, 5.05, 31.05], [-5.3, 6.58, 30.48], [-3.2, 7.11, 29.24], [-4.99, 7.02, 28.67], [-2.1, 8.66, 28.69], [-4.46, 5.32, 28.1], [-4.67, 7.46, 26.91], [-4.13, 5.8, 26.27], [-3.62, 9.03, 26.4], [-5.94, 5.67, 25.59], [1.2, 6.05, 36.37], [1.75, 4.39, 35.79], [-1.18, 2.68, 35.74], [-0.07, 4.25, 35.25], [2.02, 4.77, 33.99], [0.24, 4.68, 33.43], [-0.33, 1.44, 33.39], [0.76, 2.98, 32.84], [0.56, 5.13, 31.61], [1.07, 3.43, 31.05], [-1.79, 1.81, 31.05], [-0.71, 3.34, 30.47], [1.38, 3.87, 29.25], [-0.4, 3.78, 28.64], [2.47, 5.42, 28.72], [0.11, 2.06, 28.07], [-0.08, 4.19, 26.83], [0.47, 2.52, 26.21], [1.01, 5.77, 26.33], [-1.31, 2.34, 25.71], [-1.09, 7.67, 36.37], [-0.54, 6.01, 35.79], [-3.47, 4.3, 35.74], [-2.36, 5.87, 35.25], [-0.28, 6.39, 33.99], [-2.06, 6.31, 33.43], [-2.63, 3.06, 33.39], [-1.54, 4.61, 32.84], [-1.74, 6.76, 31.61], [-1.22, 5.05, 31.05], [-4.09, 3.43, 31.05], [-3.0, 4.96, 30.46], [-0.91, 5.49, 29.22], [-2.68, 5.4, 28.63], [0.16, 7.04, 28.64], [-2.18, 3.71, 28.05], [-2.34, 5.85, 26.81], [-1.82, 4.05, 26.17], [-1.26, 7.43, 26.28], [-3.61, 4.14, 25.67]], "largest_force_eV_per_A": 0.021}, "notes_on_the_results": {"known_limit": "Against measurements of liquid metals on crystals with a gap, this method's works of separation did worse than predicting no change. They are those of ideal, clean faces, and can be many times the measured ones, above all on diamond, SiC and nitrides. Our DFT code often warns that a k-mesh, which is shifted off Γ, lacks the crystal's symmetry. For 107 bulk crystals with that warning, the HSE06 gaps were within 0.1 eV of VASP's. Its effect on the slabs is untested. "}, "run_times": ["structure search with the learned potential PET-MAD and D3 (126 atoms): 267 s on 16 vCPUs (Intel Xeon).", "r²SCAN+rVV10 potentials and edges of a bulk crystal in our DFT code (2 atoms): 4 s on 16 vCPUs (AMD EPYC).", "HSE06 band edges of a bulk crystal in our DFT code (2 atoms): 6 s on 16 vCPUs (AMD EPYC).", "r²SCAN+rVV10 relaxation of a slab in our DFT code, 3 runs (60 to 126 atoms): 35 to 126 s each on 16 vCPUs (AMD EPYC, Intel Xeon).", "r²SCAN+rVV10 single point of a slab in our DFT code, 3 runs (60 to 126 atoms): 36 to 424 s each on 16 vCPUs (AMD EPYC, Intel Xeon)."]}